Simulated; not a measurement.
{"material": "Fm-3m Ag(100) on Fm-3m BaO(100)", "family": "metals on semiconductors and insulators", "design": {"substrate": "BaO", "film": "Ag", "fit": 1}, "method": "One abrupt interface between two stoichiometric slabs in vacuum, at 0 K, with the film strained to the substrate. Indices are on the axes of each space group's standard setting. Each crystal was relaxed beforehand in r²SCAN+rVV10 in VASP. The learned potential PET-MAD ranked its faces and endings, and with D3 chose the arrangement, and but for magnetic metals and some other magnets set the film's thinning and inner displacements and each slab's far face, which DFT holds as they are. r²SCAN+rVV10 in our DFT code (PAW, 480 eV, dipole correction) relaxed up to 6 Å on each side of the interface, and the same atoms of each slab alone, for up to three pairs of endings. The values are those of the pair with the highest work of separation less the cost of its two cuts, which is the potential's less what the bare slabs gain in DFT. Band edges are those of the unstrained bulk crystals in HSE06, plus any spin–orbit shift from r²SCAN in VASP, lined up by the atoms' potentials in each slab's middle, and followed to the interface along any field there.", "check_against_measurements": {"summary": "The barriers were compared with published measurements on 249 pairs, whatever face was measured and with a pair's two barriers related by its measured gap, and were 0.45 eV off for electrons and 0.53 for holes (root mean square), with the largest misses on wide gaps. Their differences between two substrates under one metal beat predicting none, though for electrons only narrowly without the gaps of over 5 eV, but those between two metals on one substrate didn't: they were 0.44 eV off against 0.38, though 70% of those measured at 0.2 eV or more had the right sign. The works were compared with those of 62 pairs, mostly from liquid drops on ceramics or glass and then raised by 28% (the median by which the solid metals' calculated surface energies exceed their liquids' measured surface tensions), and were 0.76 J/m² too high on average, most of all on nitrides, SiC and diamond, and their differences were worse than predicting none (1.04 against 0.54 J/m²). The dipole is unchecked. Where two metals' barriers were calculated to differ by 0.65 eV or more, the measured difference was typically a third of that, so a ranking of metals is the calculation's, and may not hold in real contacts. The 25 electron barriers that were calculated at 0.6 eV or less, with 1.5 eV or more for holes, were 0.5 eV too low on average. About a fifth of the library was added after this comparison: most of its magnets, ordered alloys and semimetals, every crystal of over 24 atoms, and those with Pr, Nd or a noble gas. Eleven electron barriers with those metals, seven of them Cr's, were then 0.77 eV off, or 0.43 without Cr on BN, which was 2.2 eV too low. Three more were stopped unfinished.", "properties": {"electron barrier": {"bar": "missed, with an error in a change of substrate of 0.63 eV, against a bar of 0.40 and 1.31 for predicting no change", "least_change_taken_as_resolved": "0.65 eV"}, "hole barrier": {"bar": "missed, with an error in a change of substrate of 0.80 eV, against a bar of 0.40 and 1.71 for predicting no change", "least_change_taken_as_resolved": "0.8 eV"}}, "failed": {"a barrier's change between two metals on one substrate": "an error of 0.44 eV, against a bar of 0.40 and 0.38 for predicting no change", "work of separation": "an error in a change of 1.04 J/m², against a bar of 0.45 and 0.54 for predicting no change"}}, "known_limit": "Against measurements of liquid metals on crystals with a gap, this method's works of separation did worse than predicting no change. They are those of ideal, clean faces, and can be many times the measured ones, above all on diamond, SiC and nitrides. Our DFT code often warns that a k-mesh, which is shifted off Γ, lacks the crystal's symmetry. For 107 bulk crystals with that warning, the HSE06 gaps were within 0.1 eV of VASP's. Its effect on the slabs is untested.", "warnings": ["Nothing tests how far the two crystals would react in time, or whether this interface could be grown. Other faces, endings or oxygen contents can give very different values."], "substrate": {"formula": "BaO", "space_group": "Fm-3m", "lattice_lengths_A": [5.516, 5.516, 5.516], "face": "(100)", "cells_in_the_ending": 1, "outer_planes_before_relaxing": "BaO, BaO at 2.8 Å", "on_the_relaxed_bare_face": "each element's outermost atom lies at a depth of 0.0 Å for Ba and 0.1 Å for O", "hse06_gap_eV": 3.23, "r2scan_rvv10_gap_without_spin_orbit_coupling_eV": 2.27, "spin_orbit_coupling_included": true, "bare_ionisation_energy_eV": 4.07, "bare_electron_affinity_eV": 0.84}, "film": {"formula": "Ag", "space_group": "Fm-3m", "lattice_lengths_A": [4.083, 4.083, 4.083], "face": "(100)", "cells_in_the_ending": 1, "outer_planes_before_relaxing": "Ag, Ag at 2.0 Å", "note": "The lattice lengths are the unstrained crystal's, and the bare levels the strained film's.", "bare_work_function_eV": 4.29}, "fit": "9 cells of Ag(100) on 5 of BaO(100), with [01-1] along [01-3], in 76.1 Å² and 124 atoms; the film is strained by +0.7% and +0.7% in the plane and −1.0% along its normal", "values": {"electron_barrier_eV": 1.45, "hole_barrier_eV": 1.77, "work_of_separation_J_per_m2": 0.6, "shortest_distance_across_A": 2.8, "interface_dipole_eV": 1.99}, "standard_errors": {}, "definitions": {"electron_barrier_eV": "The substrate's conduction edge less the Fermi level.", "hole_barrier_eV": "The Fermi level less the substrate's valence edge.", "work_of_separation_J_per_m2": "The energy to part the interface into two relaxed slabs, with the film still strained.", "shortest_distance_across_A": "The shortest distance between an atom of the substrate and one of the film.", "interface_dipole_eV": "How far joining raises the film's levels against the substrate's, from where a common vacuum level puts them."}, "search": ["the learned potential PET-MAD, with D3's dispersion, relaxed 32 placings, and has a work of separation of 0.70 J/m² for this one", "BaO ends, before relaxing and in one cell of its face, in BaO, BaO at 2.8 Å"], "other_endings": [], "bonding": "shortest distance across 2.80 Å (Ag–O, the film's atom first); contacts within 1.17 times their covalent radii and 0.7 Å of both atoms' shortest: Ag–Ba 13.1 per nm² at 3.14–3.95 Å", "structure": {"cell_A": [[3.901, 7.801, 0.0], [-7.801, 3.901, 0.0], [0.0, 0.0, 43.2]], "symbols": "Ba O Ba O Ba O Ba O Ba O Ba O Ba O Ba O Ba O Ba O Ba O Ba O Ba O Ba O Ba O Ba O Ba O Ba O Ba O Ba O Ba O Ba O Ba O Ba O Ba O Ba O Ba O Ba O Ba O Ba O Ba O Ba O Ba O Ba O Ba O Ag Ag Ag Ag Ag Ag Ag Ag Ag Ag Ag Ag Ag Ag Ag Ag Ag Ag Ag Ag Ag Ag Ag Ag Ag Ag Ag Ag Ag Ag Ag Ag Ag Ag Ag Ag Ag Ag Ag Ag Ag Ag Ag Ag Ag Ag Ag Ag Ag Ag Ag Ag Ag Ag", "substrate_atoms": 70, "positions_from_the_learned_potential_A": [[-3.9, 7.8, 6.81], [-1.96, 5.84, 6.95], [-1.95, 5.85, 9.54], [-3.91, 7.81, 9.48], [-3.9, 7.8, 12.32], [-1.95, 5.85, 12.32], [-1.95, 5.85, 15.08], [-3.9, 7.8, 15.08], [-3.9, 7.8, 17.84], [-1.95, 5.85, 17.84], [-1.95, 5.85, 20.63], [-3.91, 7.79, 20.62], [-3.94, 3.91, 23.35], [-1.99, 5.8, 23.26], [-3.9, 11.7, 6.81], [-1.96, 9.74, 6.95], [-1.95, 9.76, 9.54], [-0.01, 0.0, 9.48], [-3.9, 11.7, 12.32], [-1.95, 9.75, 12.32], [-1.95, 9.75, 15.08], [-3.9, 11.7, 15.08], [-3.9, 11.7, 17.84], [-1.95, 9.75, 17.84], [-1.94, 9.75, 20.57], [-0.0, 0.01, 20.62], [-3.86, 7.81, 23.35], [-1.93, 9.75, 23.11], [-0.0, 3.9, 6.81], [-5.86, 5.84, 6.95], [-5.85, 5.85, 9.54], [-0.01, 3.9, 9.48], [-0.0, 3.9, 12.32], [-5.85, 5.85, 12.32], [-5.85, 5.85, 15.08], [-0.0, 3.9, 15.08], [-0.0, 3.9, 17.84], [-5.85, 5.85, 17.84], [-5.85, 5.85, 20.62], [0.0, 3.91, 20.64], [-3.89, 11.67, 23.35], [-5.77, 5.9, 23.24], [-0.0, 7.8, 6.81], [1.95, 5.84, 6.95], [1.95, 5.85, 9.54], [-0.01, 7.81, 9.48], [-0.0, 7.8, 12.32], [1.95, 5.85, 12.32], [1.95, 5.85, 15.08], [-0.0, 7.8, 15.08], [-0.0, 7.8, 17.84], [1.95, 5.85, 17.84], [1.95, 5.85, 20.63], [0.01, 7.79, 20.62], [-0.0, 3.89, 23.35], [1.92, 5.91, 23.26], [-3.9, 3.9, 6.81], [-1.96, 1.94, 6.95], [-1.95, 1.95, 9.54], [-3.91, 3.9, 9.48], [-3.9, 3.9, 12.32], [-1.95, 1.95, 12.32], [-1.95, 1.95, 15.08], [-3.9, 3.9, 15.08], [-3.9, 3.9, 17.84], [-1.95, 1.95, 17.84], [-1.95, 1.95, 20.62], [-3.89, 3.91, 20.62], [0.01, 7.84, 23.35], [-1.88, 1.89, 23.23], [-1.88, 9.74, 36.39], [-3.83, 9.09, 34.41], [-1.87, 9.74, 32.38], [-3.83, 9.09, 30.36], [-1.87, 9.75, 28.41], [-3.79, 9.07, 26.44], [-4.48, 4.54, 36.39], [-6.43, 3.89, 34.41], [-4.47, 4.54, 32.38], [-6.43, 3.9, 30.36], [-4.46, 4.6, 28.31], [-6.45, 3.86, 26.43], [-3.18, 7.14, 36.39], [-5.13, 6.49, 34.41], [-3.17, 7.14, 32.38], [-5.13, 6.49, 30.36], [-3.19, 7.09, 28.32], [-5.22, 6.42, 26.21], [0.72, 8.44, 36.39], [-1.23, 7.79, 34.41], [0.73, 8.44, 32.38], [-1.22, 7.79, 30.36], [0.77, 8.43, 28.32], [-1.2, 7.83, 26.44], [-1.88, 3.24, 36.39], [-3.83, 2.59, 34.41], [-1.87, 3.24, 32.38], [-3.82, 2.6, 30.36], [-1.91, 3.28, 28.35], [-3.86, 2.61, 26.43], [-0.58, 5.84, 36.39], [-2.53, 5.19, 34.41], [-0.57, 5.84, 32.38], [-2.52, 5.2, 30.36], [-0.55, 5.87, 28.34], [-2.44, 5.29, 26.18], [3.32, 7.14, 36.39], [1.37, 6.49, 34.41], [3.33, 7.14, 32.38], [1.38, 6.49, 30.37], [3.27, 7.16, 28.31], [1.46, 6.4, 26.17], [0.72, 1.94, 36.39], [-1.23, 1.29, 34.41], [0.73, 1.94, 32.38], [-1.23, 1.3, 30.36], [0.7, 1.91, 28.35], [-1.31, 1.37, 26.22], [2.02, 4.54, 36.39], [0.07, 3.89, 34.41], [2.03, 4.54, 32.38], [0.07, 3.89, 30.36], [2.05, 4.52, 28.34], [0.07, 3.89, 26.51]], "relaxed_positions_A": [[-3.9, 7.8, 6.81], [-1.96, 5.84, 6.95], [-1.95, 5.85, 9.54], [-3.91, 7.81, 9.48], [-3.9, 7.8, 12.32], [-1.95, 5.85, 12.32], [-1.95, 5.85, 15.08], [-3.9, 7.8, 15.08], [-3.9, 7.8, 17.84], [-1.95, 5.85, 17.84], [-1.96, 5.85, 20.63], [-3.91, 7.79, 20.66], [-3.96, 3.9, 23.33], [-2.03, 5.79, 23.32], [-3.9, 11.7, 6.81], [-1.96, 9.74, 6.95], [-1.95, 9.76, 9.54], [-0.01, 0.0, 9.48], [-3.9, 11.7, 12.32], [-1.95, 9.75, 12.32], [-1.95, 9.75, 15.08], [-3.9, 11.7, 15.08], [-3.9, 11.7, 17.84], [-1.95, 9.75, 17.84], [-1.96, 9.75, 20.56], [-0.02, 0.0, 20.65], [-3.87, 7.8, 23.34], [-1.97, 9.75, 23.09], [-0.0, 3.9, 6.81], [-5.86, 5.84, 6.95], [-5.85, 5.85, 9.54], [-0.01, 3.9, 9.48], [0.0, 3.9, 12.32], [-5.85, 5.85, 12.32], [-5.85, 5.85, 15.08], [0.0, 3.9, 15.08], [0.0, 3.9, 17.84], [-5.85, 5.85, 17.84], [-5.86, 5.85, 20.61], [-0.0, 3.92, 20.68], [-3.9, 11.67, 23.34], [-5.79, 5.9, 23.24], [-0.0, 7.8, 6.81], [1.95, 5.84, 6.95], [1.95, 5.85, 9.54], [-0.01, 7.81, 9.48], [0.0, 7.8, 12.32], [1.95, 5.85, 12.32], [1.95, 5.85, 15.08], [0.0, 7.8, 15.08], [0.0, 7.8, 17.84], [1.95, 5.85, 17.84], [1.95, 5.85, 20.63], [0.01, 7.78, 20.66], [-0.01, 3.89, 23.35], [1.88, 5.93, 23.34], [-3.9, 3.9, 6.81], [-1.96, 1.94, 6.95], [-1.95, 1.95, 9.54], [-3.91, 3.9, 9.48], [-3.9, 3.9, 12.32], [-1.95, 1.95, 12.32], [-1.95, 1.95, 15.08], [-3.9, 3.9, 15.08], [-3.9, 3.9, 17.84], [-1.95, 1.95, 17.84], [-1.95, 1.95, 20.61], [-3.89, 3.92, 20.65], [-0.0, 7.86, 23.34], [-1.91, 1.89, 23.23], [-1.87, 9.74, 36.4], [-3.82, 9.09, 34.41], [-1.87, 9.74, 32.38], [-3.82, 9.08, 30.32], [-1.86, 9.75, 28.38], [-3.76, 9.06, 26.41], [-4.47, 4.54, 36.4], [-6.42, 3.89, 34.41], [-4.47, 4.54, 32.38], [-6.43, 3.9, 30.33], [-4.44, 4.59, 28.27], [-6.44, 3.86, 26.4], [-3.17, 7.14, 36.4], [-5.12, 6.49, 34.41], [-3.17, 7.14, 32.38], [-5.12, 6.49, 30.33], [-3.18, 7.09, 28.27], [-5.21, 6.41, 26.19], [0.73, 8.44, 36.4], [-1.22, 7.79, 34.41], [0.73, 8.44, 32.38], [-1.21, 7.79, 30.33], [0.78, 8.42, 28.28], [-1.18, 7.84, 26.41], [-1.87, 3.24, 36.4], [-3.82, 2.59, 34.41], [-1.87, 3.24, 32.38], [-3.81, 2.6, 30.33], [-1.9, 3.29, 28.31], [-3.84, 2.62, 26.41], [-0.57, 5.84, 36.4], [-2.52, 5.19, 34.41], [-0.57, 5.84, 32.38], [-2.51, 5.2, 30.33], [-0.53, 5.87, 28.29], [-2.42, 5.31, 26.1], [3.33, 7.14, 36.4], [1.38, 6.49, 34.41], [3.33, 7.14, 32.38], [1.39, 6.49, 30.33], [3.27, 7.15, 28.26], [1.49, 6.37, 26.07], [0.73, 1.94, 36.4], [-1.22, 1.29, 34.41], [0.73, 1.94, 32.38], [-1.23, 1.29, 30.33], [0.7, 1.91, 28.32], [-1.31, 1.36, 26.2], [2.03, 4.54, 36.4], [0.08, 3.89, 34.41], [2.03, 4.54, 32.38], [0.08, 3.89, 30.32], [2.06, 4.52, 28.3], [0.08, 3.88, 26.49]], "largest_force_eV_per_A": 0.075}, "run_times": ["structure search with the learned potential PET-MAD and D3 (124 atoms): 88 s on 16 vCPUs (AMD EPYC).", "r²SCAN+rVV10 potentials and edges of a bulk crystal in our DFT code (2 atoms): 4 s on 16 vCPUs (AMD EPYC).", "HSE06 band edges of a bulk crystal in our DFT code (2 atoms): 5 s on 16 vCPUs (AMD EPYC).", "r²SCAN+rVV10 relaxation of a slab in our DFT code, 3 runs (54 to 124 atoms): 23 to 414 s each on 16 vCPUs (AMD EPYC).", "r²SCAN+rVV10 single point of a slab in our DFT code, 3 runs (54 to 124 atoms): 28 to 352 s each on 16 vCPUs (AMD EPYC)."]}